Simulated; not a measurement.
{"formula": "ZrNb3O6", "space_group": "R-3", "property": "pair of antisites", "of": {"defect": "Nb and Zr on each other's sites", "charge": 0}, "method": {"name": "r²SCAN supercell, relaxed in a fixed cell", "program": "dft", "known_error": "It wasn't checked against measurement; in our tests larger cells changed it by up to 0.52 eV, and may change it by more where the two atoms aren't neighbours or leave their sites."}, "notes": ["Two nearby atoms of unlike elements, from among Nb and Zr, were exchanged in a supercell of 80 atoms that repeats every 10.6 Å, and all atoms were relaxed in the fixed cell.", "Only the neutral defect was calculated, though in a crystal with a gap a charged one may cost less.", "The remaining notes are on the crystal's structure and ground state.", "The gap in r²SCAN is typically 20 to 30% too narrow, by our tests."], "values": {"energy_to_exchange_two_nearby_atoms_eV": 1.96}, "structure": {"cell": {"a": 8.179, "c": 14.559}, "sites": [["Zr", "6c", 0, 0, 0.2232], ["Nb", "18f", 0.0217, 0.2094, 0.4224], ["O", "18f", 0.0219, 0.2042, 0.6722], ["O", "18f", 0.0799, 0.503, 0.8302]], "relaxed_in": "r²SCAN", "starting_structure": "a guess, made by putting other elements into another crystal's structure, and relaxing or resizing it with learned potentials"}, "ground_state": {"method": "r²SCAN", "program": "dft", "energy_above_hull_meV_per_atom": 0, "magnetic_order": "none"}, "notes_on_the_results": {"notes": ["The pair is Nb–Zr (3.32 Å), whose exchange takes 1.96 eV.", "The mean distance to the atoms that were nearest to each site goes from 2.09 to 2.18 Å with Zr on Nb's site (4 O, which end at 2.08 to 2.28 Å) and from 2.11 to 2.03 Å with Nb on Zr's site (6 O, which end at 1.89 to 2.18 Å).", "The crystal's gap in r²SCAN is 1.22 eV, and the swap leaves no level deep in it, and no free electrons or holes. Its empty levels lie down to about 0.1 eV under the conduction band, and its filled levels lie up to about 0.2 eV above the valence band.", "A learned potential (PET-OMat) gave DFT its first guess, and found no other low minimum by pushing the atoms around this pair, leaving aside any in which it goes back."]}, "run_times": {"this_property": ["The learned potential PET-OMat, relaxations of a supercell with an antisite pair (80 atoms, 1 defect position): 37 s on 16 vCPUs (AMD EPYC).", "r²SCAN relaxation in a fixed cell, 2 runs (80 atoms, 2×2×2 k-mesh): 39 s (6 steps) and 45 s (5 steps) on 16 vCPUs (AMD EPYC).", "r²SCAN single point, 3 runs (80 atoms): from 53 s (2×2×2 k-mesh, spin-polarised) to 68 s (3×3×3 k-mesh) on 16 vCPUs (AMD EPYC), summing to 2.9 min.", "r²SCAN single point, 2 runs (20 atoms): 9 s (32 k-points) and 16 s (108 k-points) on 4 vCPUs (AMD EPYC).", "Together these used 81 vCPU-minutes.", "Its runs, timed or not, include those on the perfect crystal."]}}